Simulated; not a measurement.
{"formula": "Ag2ZnSnTe4", "space_group": "I-42m", "property": "phonon spectrum", "method": {"name": "harmonic phonons by finite displacements in r²SCAN+rVV10", "program": "The DFT code for the forces and phonopy 4.13 for the interpolation, with our own scripts for the force constants and sums", "known_error": "In our tests on crystals that r²SCAN makes metals without moments, the entropy at 298 K was typically 2% from the measured one and at worst 13% too low (13 crystals), the highest optical frequency at Γ, without any longitudinal shift, typically 4% and at worst 14% (14), and the zone's boundary wasn't tested."}, "notes": ["The force constants are from frozen waves at 4 distinct wavevectors, on a superlattice that is at least 12 Å across. The softest waves were calculated again with more k-points.", "The electrons are smeared by 0.15 eV, which weakens any anomaly that comes from the Fermi surface.", "The sums over the modes are given whether or not the crystal survives to each temperature, and leave out anharmonicity, thermal expansion and the electrons' part.", "The k-points can move a metal's low modes far: in our tests a denser mesh raised one by half in one metal, and made a large imaginary one real in another.", "An instability that the Fermi surface causes between the calculated wavevectors could be missed, as could a weak one to a uniform strain.", "The Debye temperature is that of a Debye spectrum with the same mean frequency, and can lie far from the usual one, which rests on the sound waves.", "The dispersion's lines are in the reciprocal axes of the conventional cell, and run from Γ up to the wave that doubles the primitive cell. A point with * is interpolated, which is least sure for the lowest branches, and can make a real mode imaginary.", "Wavevectors q are in the reciprocal axes of the conventional cell.", "The values leave out spin–orbit coupling.", "The remaining notes are on the crystal's structure and ground state.", "r²SCAN+rVV10 puts Cu's and Ag's filled d levels too high, so such a compound's gap is typically 0.6 to 1.1 eV too narrow, and can close."], "caution": "Some of these results are doubtful; see the notes after them.", "structure": {"cell": {"a": 6.231, "c": 13.017}, "sites": [["Ag", "4d", 0, 0.5, 0.25], ["Zn", "2a", 0, 0, 0], ["Sn", "2b", 0, 0, 0.5], ["Te", "8i", 0.2593, 0.2593, 0.3765]], "relaxed_in": "r²SCAN+rVV10", "starting_structure": "a guess, made by putting other elements into a structure that a learned potential had relaxed, and scaling its cell"}, "values": {"has_imaginary_modes": false, "highest_frequency_cm-1": 200, "optical_frequencies_at_gamma_cm-1": [30, 30, 35, 54, 54, 59, 115, 118, 118, 122, 125, 134, 134, 136, 158, 158, 158, 171, 173, 173, 191], "frequencies_at_zone_boundary_cm-1": {"q = (0, 0, 1)": [18, 25, 25, 38, 38, 42, 42, 47, 74, 79, 122, 122, 131, 135, 135, 135, 142, 152, 158, 158, 167, 176, 176, 200], "q = (1/2, 1/2, 0)": [21, 25, 30, 30, 32, 38, 49, 50, 93, 94, 104, 109, 133, 134, 135, 142, 146, 148, 158, 159, 174, 177, 179, 185], "q = (1/2, 0, 1/2)": [29, 30, 34, 35, 48, 49, 57, 58, 78, 88, 106, 108, 128, 130, 138, 139, 147, 147, 162, 164, 169, 174, 180, 182]}, "dispersion_cm-1": {"(ζ, 0, 0)": {"ζ = 0": [0, 0, 0, 30, 30, 35, 54, 54, 59, 115, 118, 118, 123, 125, 134, 134, 136, 158, 158, 158, 171, 173, 173, 191], "ζ = 1/4*": [19, 21, 33, 37, 43, 43, 47, 53, 60, 107, 111, 114, 127, 129, 132, 138, 139, 156, 159, 162, 168, 176, 177, 185], "ζ = 1/2*": [27, 33, 33, 36, 46, 51, 57, 58, 76, 95, 97, 114, 125, 132, 137, 142, 145, 148, 162, 165, 169, 175, 179, 181], "ζ = 3/4*": [22, 28, 30, 41, 44, 46, 46, 53, 80, 80, 107, 119, 128, 134, 139, 139, 141, 150, 160, 161, 166, 176, 179, 191], "ζ = 1": [18, 25, 25, 38, 38, 42, 42, 47, 74, 79, 122, 122, 131, 135, 135, 135, 142, 152, 158, 158, 167, 176, 176, 200]}, "(ζ, ζ, 0)": {"ζ = 0": [0, 0, 0, 30, 30, 35, 54, 54, 59, 115, 118, 118, 123, 125, 134, 134, 136, 158, 158, 158, 171, 173, 173, 191], "ζ = 1/8*": [14, 15, 29, 33, 34, 40, 51, 52, 60, 110, 114, 115, 125, 130, 132, 135, 138, 157, 158, 161, 169, 174, 176, 188], "ζ = 1/4*": [22, 30, 31, 37, 42, 45, 45, 57, 62, 102, 112, 112, 129, 129, 135, 135, 144, 153, 159, 164, 169, 175, 178, 183], "ζ = 3/8*": [25, 27, 33, 35, 39, 42, 44, 49, 81, 98, 107, 109, 131, 133, 135, 139, 147, 149, 158, 161, 175, 176, 176, 184], "ζ = 1/2": [21, 25, 30, 30, 32, 38, 49, 50, 93, 94, 104, 109, 133, 134, 135, 142, 146, 148, 158, 159, 174, 177, 179, 185]}, "(0, 0, ζ)": {"ζ = 0": [0, 0, 0, 30, 30, 35, 54, 54, 59, 115, 118, 118, 123, 125, 134, 134, 136, 158, 158, 158, 171, 173, 173, 191], "ζ = 1/4*": [11, 11, 21, 31, 31, 33, 52, 52, 57, 111, 118, 118, 124, 126, 134, 134, 137, 158, 158, 158, 171, 174, 174, 193], "ζ = 1/2*": [19, 19, 27, 34, 34, 41, 48, 48, 53, 103, 120, 120, 128, 128, 135, 135, 139, 156, 158, 158, 169, 175, 175, 196], "ζ = 3/4*": [21, 24, 24, 37, 37, 44, 44, 49, 60, 91, 121, 121, 131, 133, 135, 135, 141, 154, 158, 158, 167, 176, 176, 198], "ζ = 1": [18, 25, 25, 38, 38, 42, 42, 47, 74, 79, 122, 122, 131, 135, 135, 135, 142, 152, 158, 158, 167, 176, 176, 200]}}, "density_of_states": {"bin_width_cm-1": 10, "percent_of_modes": [0, 1, 8, 9, 11, 5, 1, 1, 2, 3, 6, 3, 3, 14, 6, 6, 7, 9, 4, 1]}, "mean_frequency_cm-1": 107, "mean_frequency_by_element_cm-1": {"Ag": 83, "Zn": 129, "Sn": 126, "Te": 108}, "debye_temperature_of_the_mean_frequency_K": 204, "widest_gap_cm-1": 0, "zero_point_energy_meV_per_atom": 19.8, "vibrational_free_energy_meV_per_atom": {"50 K": 18, "100 K": 9, "200 K": -22, "298 K": -65, "600 K": -240, "1000 K": -533}, "vibrational_entropy_J_per_K_mol_atoms": {"50 K": 10.2, "100 K": 21.7, "200 K": 37.0, "298 K": 46.6, "600 K": 63.8, "1000 K": 76.4}, "isochoric_heat_capacity_J_per_K_mol_atoms": {"50 K": 12.8, "100 K": 20.0, "200 K": 23.5, "298 K": 24.3, "600 K": 24.8, "1000 K": 24.9}, "isochoric_specific_heat_at_298_K_J_per_g_K": 0.213, "mean_on_site_force_constant_N_per_m": {"Ag": 57, "Zn": 74, "Sn": 138, "Te": 109}, "rms_displacement_along_one_axis_at_298_K_Å": {"Ag": 0.184, "Zn": 0.143, "Sn": 0.121, "Te": 0.135}, "rms_displacement_along_one_axis_at_0_K_Å": {"Ag": 0.054, "Zn": 0.053, "Sn": 0.041, "Te": 0.043}, "rms_displacement_by_axis_at_298_K_Å": {"Ag": {"c": 0.186, "perpendicular to c": 0.183}, "Zn": {"c": 0.148, "perpendicular to c": 0.141}, "Sn": {"c": 0.124, "perpendicular to c": 0.119}, "Te": {"c": 0.127, "perpendicular to c": 0.139}}}, "ground_state": {"method": "r²SCAN+rVV10", "program": "dft", "energy_above_hull_meV_per_atom": 37, "magnetic_order": "none"}, "notes_on_the_results": {"notes": ["The zone's boundary is listed only where a wave doubles the cell. The softest mode there has 61% of its kinetic energy on Ag and 39% on Te. Ag moves furthest.", "The spectrum has no gap wider than 6 cm⁻¹.", "It's calculated as a metal, without LO–TO splitting, so if the real crystal has a gap, the top of each band of modes may be too low."]}, "run_times": {"this_property": ["r²SCAN+rVV10 single point (8 atoms, 8×8×8 k-mesh): 54 s on 4 vCPUs (Intel Xeon).", "r²SCAN+rVV10 single point, 47 runs: from 21 s (8 atoms, 1,024 k-points) to 7.2 min (16 atoms, 512 k-points) on 16 vCPUs (Intel Xeon), summing to 1.8 h.", "phonopy, phonon spectrum and thermal properties from given force constants (8 atoms): 2 s on 4 vCPUs (Intel Xeon).", "phonopy, phonon density of states from given force constants (8 atoms): 2 s on 4 vCPUs (Intel Xeon).", "phonopy, phonon dispersion from given force constants (8 atoms): 1 s on 4 vCPUs (Intel Xeon).", "Together these used 29 vCPU-hours."]}}